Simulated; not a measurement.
{"formula": "GdCo2SiC", "space_group": "Cmcm", "property": "magnetic ground state among collinear orders", "method": {"name": "r²SCAN", "program": "dft", "known_error": "On compounds whose moments are Gd's in our tests, it told rightly whether a magnet has a net moment or is an antiferromagnet in 74 of 88, and gave a net moment to 14 of the 68 antiferromagnets. Its competing phases and elements may have used any of our builds. Put on one zero, their energies agreed within 0.13 meV per atom in nine of ten, but about one magnetic run in fifty ended in another state."}, "notes": ["The moments are spins alone, and a site's is that within a sphere whose radius is about 0.4 of its atom's shortest bond.", "Plain r²SCAN's moments in the antiferromagnetic metals that we tested were about right where the measured ones are large, but 1 to 2 μB too high where those are about 2 μB or less. Plain r²SCAN also gives moments, small or large, to many metals that have no magnetic order."], "caution": "Some of these results are doubtful; see the notes after them.", "structure": {"cell": {"a": 3.745, "b": 10.427, "c": 6.684}, "sites": [["Gd", "4c", 0, 0.4469, 0.25], ["Co", "8f", 0, 0.1637, 0.0567], ["Si", "4c", 0, 0.7268, 0.25], ["C", "4a", 0, 0, 0]], "relaxed_in": "r²SCAN", "starting_structure": "a guess, made by putting other elements into another crystal's structure, and relaxing or resizing it with learned potentials"}, "values": {"magnetic_order": "antiferromagnetic", "kind_of_order_is_decided_in_this_method": true, "net_moment_μB_per_formula_unit": 0.0, "site_moments_μB": {"Gd": [6.97, -6.97], "Co": [0.22, -0.22]}, "list_of_orders": [{"order": "the ground state's order (spins opposed in all of the Co–Co pairs at 2.71 Å, all at 3.49 Å and all of the Gd–Gd pairs at 3.52 Å)", "energy_meV_per_magnetic_atom": -21}, {"order": "spins opposed in none of the Co–Co pairs at 2.71 Å, all at 3.49 Å and all of the Gd–Gd pairs at 3.52 Å (0.3 μB on Co)", "energy_meV_per_magnetic_atom": -17.8}, {"order": "spins opposed in half of the Co–Co pairs at 2.71 Å, all at 3.49 Å and none of the Gd–Gd pairs at 3.52 Å", "energy_meV_per_magnetic_atom": -13.8}, {"order": "parallel spins (no moment on Co)", "energy_meV_per_magnetic_atom": 0}]}, "ground_state": {"method": "r²SCAN", "program": "dft", "energy_above_hull_meV_per_atom": 0}, "notes_on_the_results": {"notes": ["By their coarse meshes of k-points, the list's energies can be several meV off.", "Spins are opposed in all of the Gd–Gd pairs at 3.52 Å and in none at 3.75 Å. The spins form alternating (001) layers, 3.3 Å apart.", "This is the lowest state found from nine collinear starts. The list's distances and energies, per Gd, are from rougher runs with fewer k-points, on the structure relaxed from parallel spins. With the two compared states relaxed and with the full k-points, this state lies 21 meV per Gd below parallel spins. The list leaves out further states, from −9.3 up."]}}